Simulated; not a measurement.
{"title": "Ordered monolayers of R–Si(OH)₃ (R = ethyl) on α-cristobalite SiO₂(101) with 4.9 single silanols per nm²", "method": "Plane-wave PAW DFT in VASP 6.6.1, at 0 K with no vibrations. rev-vdW-DF2 relaxed the structures, and r²SCAN+rVV10, optB88-vdW and BEEF-vdW are single points on those. The three vdW-DFs use VASP's recommended PAW datasets at 500 eV, and r²SCAN+rVV10 harder ones at 600 eV. The single points have real-space projectors, a dipole correction and on a metal a finer mesh of k-points than the relaxations. Smearing is Gaussian, of 0.15 eV on a metal and otherwise 0.03, and energies are extrapolated to none. At each density, rigid molecules with extended chains were packed from random starts, the learned potential PET-MAD-S with D3 relaxed and varied the best of those, and DFT relaxed the lowest few. The free molecule is the lowest of up to four conformers, with its chain extended.", "known_errors": "This kind of calculation missed our marks against measured monolayers, each of which was compared at its measured density, or else at the one with the lowest energy per molecule. For 33 layers the change of work function was off by 0.5 to 0.6 eV (69 to 87%, by the functional), mostly too negative, which is about as poor as guessing one value. Only 8 of those were measured from a clean face, and there rev-vdW-DF2 was off by 0.4 eV (56%). The tilts of 22 were off by 23° (109%), mostly too large. The thicknesses of 13 were off by 18%, and the densities of 18 by 19%, both mostly too small. The energies are unchecked. A second, harder search of 55 random layers found a packing over 0.1 eV lower for 3 of them, by up to 0.3 eV (16%). It moved their changes of work function, which depend strongly on the packing, by about 0.14 eV (12%) on average, and by up to 1.6 eV. Finer k-points moved 16 layers' energies by at most 0.02 eV (0.3% on average). The layer is a perfect crystal with at most three molecules in its cell, on a flat face. So small a cell can space the heads unevenly, which overstates a layer's crowding. A real layer has disordered chains, domains and pinholes, and may rebuild the face, as thiolates do on Cu, Ag and Au by binding adatoms. The search started from the stated form of the head, with acidic protons free to move, so another form may be lower. No barrier to forming the layer, or to its falling apart, was calculated. The energies leave out the entropy that a gas loses on binding, and any solvent, so they don't by themselves say which density forms. Its silanols aren't condensed with each other, as a real silane layer's partly are.", "face": {"name": "α-cristobalite SiO₂(101) with 4.9 single silanols per nm²", "made": "The slab was cut from the bulk crystal, with two sheets of tetrahedra. Its lowest layers are held at the bulk's places, and their cut bonds are capped with H. Its top was annealed with the learned potential PET-MAD-S 1.6, and r²SCAN+rVV10 then chose among several forms. It keeps the lattice constants of r²SCAN+rVV10, and was relaxed again in each layer's own cell."}, "molecule": {"formula": "C₂H₈O₃Si", "smiles": "O[Si](O)(O)CC", "R": "ethyl"}, "equation": "O–H* + R–Si(OH)₃ → O–Si(OH)₂R* + H₂O", "notation": "* marks what is on the face, and a negative energy is downhill from the clean face and the gas. A tilt is from the face's normal, and the thickness runs from the clean face's highest atom to each molecule's highest, both other than H, and is averaged over the cell's molecules. The change of work function is that of the vacuum level over the face, against that under the slab. It leaves out band bending.", "layers": [{"molecules_per_nm²": 4.9, "area_per_molecule_Å²": 20.4, "molecules_in_the_cell": 2, "k_points": "4×2", "energy_of_the_equation_per_molecule_eV": {"rev-vdW-DF2": -0.8, "r²SCAN+rVV10": -0.85, "optB88-vdW": -0.99, "BEEF-vdW": -0.56}, "energy_per_area_in_rev-vdW-DF2_eV_per_nm²": -3.9, "change_of_work_function_eV": {"rev-vdW-DF2": -0.18, "r²SCAN+rVV10": -0.15, "optB88-vdW": -0.18, "BEEF-vdW": -0.19}, "thickness_Å": 4.1, "each_molecule's_bonds_to_the_face_Å": ["Si–O 1.69", "Si–O 1.68"], "packings_relaxed_with_the_potential": 160, "DFT's_other_packings_above_it_eV_per_molecule": [0.07, 0.07]}, {"molecules_per_nm²": 2.45, "area_per_molecule_Å²": 40.8, "molecules_in_the_cell": 1, "k_points": "4×2", "energy_of_the_equation_per_molecule_eV": {"rev-vdW-DF2": -0.93, "r²SCAN+rVV10": -0.98, "optB88-vdW": -1.1, "BEEF-vdW": -0.74}, "energy_per_area_in_rev-vdW-DF2_eV_per_nm²": -2.3, "change_of_work_function_eV": {"rev-vdW-DF2": 0.0, "r²SCAN+rVV10": 0.02, "optB88-vdW": -0.01, "BEEF-vdW": -0.01}, "thickness_Å": 2.6, "each_molecule's_bonds_to_the_face_Å": ["Si–O 1.65"], "packings_relaxed_with_the_potential": 108, "DFT's_other_packings_above_it_eV_per_molecule": [0.07, 0.07]}], "between_the_densities": {"molecules_per_nm²_with_the_lowest_energy_per_molecule": {"rev-vdW-DF2": 2.45, "r²SCAN+rVV10": 2.45, "optB88-vdW": 2.45, "BEEF-vdW": 2.45}, "one_density_is_within_0.05_eV_of_the_lowest_in_every_method": true, "energy_of_each_added_molecule_eV": {"from 2.45 to 4.90 per nm²": {"rev-vdW-DF2": -0.7, "r²SCAN+rVV10": -0.7, "optB88-vdW": -0.9, "BEEF-vdW": -0.4}}, "note": "An added molecule's energy is a small difference between two layers, which magnifies their errors several times."}, "structure_of_one_layer": {"molecules_per_nm²": 4.9, "cell_Å": [[3.727, -3.173, 0.0], [5.402, 6.346, 0.0], [0.0, 0.0, 30.0]], "atoms_Å": ["O 5.86 1.10 2.33 held", "Si 6.59 2.54 2.35 held", "H 7.08 2.81 1.00 held", "O 5.54 3.69 2.77 held", "Si 2.25 0.29 2.84 held", "H 1.73 0.18 1.47 held", "O 3.73 -0.36 2.90 held", "O 2.38 1.84 3.29 held", "Si 5.23 0.02 3.35 held", "O 7.81 2.58 3.41 held", "Si 5.38 4.89 3.86", "O 1.29 -0.49 3.90", "O 5.24 0.62 4.87", "O 5.20 4.25 5.34", "O 4.21 -1.16 6.54", "Si 4.84 0.33 6.42", "O 3.72 1.39 6.93", "Si 5.97 4.33 6.77", "O 7.46 3.69 6.69", "O 0.71 -0.48 7.29", "Si 3.49 -2.33 7.40", "O 6.16 0.47 7.37", "Si 3.66 2.71 7.89", "O 5.08 3.48 7.82", "O 3.28 -1.93 8.98", "O 3.39 2.35 9.46", "Si 3.73 -2.85 10.32", "O 2.86 -4.26 10.12", "O 5.34 -3.12 10.32", "C 3.24 -2.11 11.94", "C 3.60 -3.05 13.11", "H 3.35 -5.11 10.29", "H 5.82 -3.66 9.66", "H 3.72 -1.13 12.06", "H 2.16 -1.93 11.92", "H 4.68 -3.21 13.19", "H 3.25 -2.63 14.07", "H 3.12 -4.04 12.99", "Si 4.37 1.82 10.71", "O 4.79 0.26 10.46", "O 5.69 2.82 10.71", "C 3.47 2.06 12.31", "C 4.31 1.63 13.53", "H 5.63 -0.05 10.05", "H 6.59 2.47 10.45", "H 3.20 3.13 12.39", "H 2.52 1.50 12.27", "H 5.27 2.17 13.57", "H 3.77 1.84 14.47", "H 4.53 0.56 13.51"]}, "run_times": ["rev-vdW-DF2 relaxation of a molecule in VASP, with the learned potential PET-MAD-S choosing the steps, 2 runs (14 atoms): 258 to 2,237 s each on 32 vCPUs (AMD EPYC, Intel Xeon).", "single points of a molecule in VASP, in rev-vdW-DF2, optB88-vdW, BEEF-vdW (14 atoms): 453 s on 32 vCPUs (AMD EPYC).", "single points of a molecule in VASP, in r²SCAN+rVV10 (14 atoms): 274 s on 32 vCPUs (AMD EPYC).", "rev-vdW-DF2 relaxation of a molecule in VASP, with the learned potential PET-MAD-S choosing the steps (3 atoms): 206 s on 8 vCPUs (AMD EPYC).", "single points of a molecule in VASP, in rev-vdW-DF2, optB88-vdW, BEEF-vdW (3 atoms): 410 s on 8 vCPUs (AMD EPYC).", "single points of a molecule in VASP, in r²SCAN+rVV10 (3 atoms): 295 s on 8 vCPUs (AMD EPYC).", "search over packings with the learned potential PET-MAD-S and D3 (50 atoms): 546 s on 32 vCPUs (AMD EPYC).", "rev-vdW-DF2 relaxation in VASP, with the learned potential PET-MAD-S choosing the steps, 9 runs (28 to 50 atoms): 367 to 661 s each on 16 vCPUs (AMD EPYC, Intel Xeon).", "single points in VASP, in rev-vdW-DF2, optB88-vdW, BEEF-vdW, 3 runs (28 to 50 atoms): 455 to 478 s each on 16 vCPUs (AMD EPYC).", "single points in VASP, in r²SCAN+rVV10, 3 runs (28 to 50 atoms): 330 to 363 s each on 32 vCPUs (AMD EPYC, Intel Xeon).", "single points in VASP, in rev-vdW-DF2, with spin, 2 runs (39 to 50 atoms): 272 to 375 s each on 16 vCPUs (AMD EPYC).", "search over packings with the learned potential PET-MAD-S and D3 (39 atoms): 582 s on 16 vCPUs (AMD EPYC)."]}